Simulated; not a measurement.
{"film": "amorphous In–Zn oxide (In:Zn = 1:5)", "defect": "one F in place of an O", "method": "Plane-wave PAW DFT in our DFT code, at the one k-point (¼, ¼, ¼) and at the film's own fixed lattice. r²SCAN found the structures, with the middle of a smooth cutoff at 330 eV in the searches and then at 540 eV. HSE06, DD-PBE0 and HISS are single points at those structures, at 510 eV. DD-PBE0 has 1/ε∞ = 0.253 of exact exchange, by the film's calculated ε∞, and HISS is a double range-separated hybrid. An even number of electrons was relaxed without spin, and then tested for a lower magnetic state in r²SCAN, but not in the hybrids. \"HSE06, relaxed\" is no single point, but has each structure converged again in HSE06. At each charge DFT relaxed starting structures about the site. Where a first round of those gave a form of the wanted sort, with an even number of electrons, a learned potential proposed more. The lowest form of that sort was taken, which needn't be the lowest in the cell. Where hops were searched, it then settled, step by step, into any lower minimum that it reaches with its charge kept, either over less than 0.2 eV or, if that minimum is no hop away, by a way no higher than its lowest hop. The film wasn't annealed about it. At +1 it's the ion F⁻ at the chosen O's site, or within 2.5 Å of it. At −1, r²SCAN searched for a form that traps two further electrons on metals, of which one lies within 4.2 Å of that site or of the ion. Where there is none, or the level (+1/−1) lies over the conduction edge, it's a shallow donor as far as this search shows, and any such trap is at most metastable. Its starts had the ion at or beside its site, so that form and level are for an ion that has had no time to diffuse away. Parting into a neutral vacancy and a distant ion is often lower, and is estimated apart, where both were calculated. That adds the vacancy's formation energy to that of the added ion that is its cell's lowest in r²SCAN, with no interaction or barrier. Charge 0 wasn't searched, since all three traps of one electron that we tested gave it to the band in a larger cell. A hop moves the defect by over 1.5 Å, or changes which anions are bonded to each other. It keeps its charge all the way, and in r²SCAN has a barrier back of at least 0.15 eV. Ways on which the charge leaves for a band weren't aimed at, and don't count. A move of under 2.5 Å counts only if the ion both loses a metal and gains one. Changing places with an O was hardly searched. A hop may only cross the void that it's in, and leaving that can take several times as much, so the lowest doesn't show how mobile it is. Its hops were aimed at places between the film's atoms. Most leave its own site vacant, though an O may move in. Those by way of a second vacancy, which may be far lower, weren't searched. A hop's barrier is r²SCAN's highest saddle over the start, with no zero-point energy or correction for images. Where it has several, those within 0.1 eV of that one were tested too, and some lower ones, as where its prefactor is large. Its rate adds the waiting time over any of them that lengthens the wait by a quarter or more in some method. An untested one may still be the slowest. A rate is along that one way, and counts no time in any minimum but the start. A hop's end may fall further. A single hop may be undone, so these aren't the activation energies of diffusion. Rates are from harmonic transition-state theory with quantum modes and no thermal expansion, times Skodje and Truhlar's tunnelling factor for a parabolic barrier. A prefactor is one saddle's rate divided by exp(−barrier/kT), so it includes the zero-point energy, which the barrier leaves out. Every method's rate has r²SCAN's prefactor, in which any other mode within 15 cm⁻¹ of zero counts as 15. A hop is a site's lowest of its sort in r²SCAN, even where the defect would sooner ionise. A site has no value where none of that sort was converged, and may have none where its search suggests a lower one, so those that have one needn't be typical. Nor has it one in a method in which the hop is shallow, with a filled level at its start or a counted saddle over the conduction edge or within 0.3 eV of it. Of a site's hops that end with the same sort of bonds among anions, only the lowest counts, and none does where a lower way was left unjoined. Two sites that lead to one form and hop count once. Each quantity is over the sites that have it in all the methods shown, if there are at least four, and a method that lacks over a fifth of its sites isn't shown. Any groups are by the metals about the defect's anion at the start.", "film's_making": "The film is modelled by 6 cubic, periodic and stoichiometric cells of 150 atoms, with no surface and no hydrogen of their own. A learned potential cooled each from a melt, at 30 K/ps from 1,900 to 700 K, at no pressure. Most compositions were cooled more slowly, but those like this one then tend to crystallise. 2 more of this film's cells were dropped for beginning to crystallise. r²SCAN relaxed the cells to zero pressure, though a cube keeps a shear stress of about 1 GPa, and aged them: it put a vacancy (neutral, and +2) or a proton at each O, or a hydride beside each metal atom, relaxed, undid that and relaxed again, and kept any form that was over 0.04 eV lower with no O–O or metal–metal bond. A wider search can still find lower ones. A sputtered or ALD film isn't made so, and its structure may differ.", "known_errors": {"hops": "At 14 sites of seven such defects in two compositions, r²SCAN's search was repeated with about twice the starts and paths. Two, of F and Cl in an O's place, found lower starts and hadn't ended. Of the others' 14 lowest barriers, eight stayed within 0.05 eV, and six fell, by 3 to 23%, so a lower hop is often missed. Converged again in cells four times as large, in r²SCAN at the lower cutoff, 13 barriers moved by 0.06 eV (root mean square; 4% of their mean), and one of them by about 20%. Another, which moves 26 atoms, didn't converge there. At the same structures, 94 r²SCAN barriers, none of them O₂'s, differed in VASP by 0.05 eV (root mean square; 4% of their mean), and the oxide ion's by 9%. Against the RPA at the same structures, 131 barriers of F, Cl, N₂ and the oxide ion differed by 8% in r²SCAN, 4% in HSE06, 5% in DD-PBE0 and 14% in HISS (root mean squares, over their mean of 1.3 eV). These defects' prefactors weren't tested, and nor was the harmonic approximation."}, "lab_check": {"hops": "We know of no measured barrier or rate that is surely this defect's, so these values are unchecked."}, "density_g/cm³": 5.92, "sites": "12 in 6 cells, each an O that was chosen at random, apart from its cell's others", "of_which_are_in_a_lower_form_of_their_cell,_to_which_the_defect_led,_and_needn't_be_typical": 3, "sites_at_which_a_hop_was_found,_by_charge": {"+1": 12}, "the barrier of the lowest hop found at charge +1 (F moves to another place), in eV": {"sites": 9, "mean": {"r²SCAN": 1.55, "HSE06": 1.61, "DD-PBE0": 1.61, "HISS": 1.65, "HSE06, relaxed": 1.61}, "standard_deviation": {"r²SCAN": 0.42, "HSE06": 0.42, "DD-PBE0": 0.42, "HISS": 0.44, "HSE06, relaxed": 0.42}, "least": {"r²SCAN": 1.04, "HSE06": 1.08, "DD-PBE0": 1.08, "HISS": 1.11, "HSE06, relaxed": 1.07}, "most": {"r²SCAN": 2.22, "HSE06": 2.35, "DD-PBE0": 2.35, "HISS": 2.47, "HSE06, relaxed": 2.34}, "note": "Those that have it needn't be typical."}, "log10 of the rate per second of the lowest hop found at charge +1 (F moves to another place), at 100 °C": {"sites": 9, "mean": {"r²SCAN": -8.2, "HSE06": -9.1, "DD-PBE0": -9.1, "HISS": -9.6, "HSE06, relaxed": -9.0}, "standard_deviation": {"r²SCAN": 5.7, "HSE06": 5.7, "DD-PBE0": 5.7, "HISS": 5.8, "HSE06, relaxed": 5.8}}, "log10 of the rate per second of the lowest hop found at charge +1 (F moves to another place), at 250 °C": {"sites": 9, "mean": {"r²SCAN": -2.2, "HSE06": -2.8, "DD-PBE0": -2.8, "HISS": -3.1, "HSE06, relaxed": -2.7}, "standard_deviation": {"r²SCAN": 4.1, "HSE06": 4.1, "DD-PBE0": 4.1, "HISS": 4.2, "HSE06, relaxed": 4.1}}, "log10 of the rate per second of the lowest hop found at charge +1 (F moves to another place), at 400 °C": {"sites": 9, "mean": {"r²SCAN": 1.2, "HSE06": 0.7, "DD-PBE0": 0.7, "HISS": 0.4, "HSE06, relaxed": 0.7}, "standard_deviation": {"r²SCAN": 3.2, "HSE06": 3.2, "DD-PBE0": 3.2, "HISS": 3.2, "HSE06, relaxed": 3.2}}}